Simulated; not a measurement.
{"formula": "FrAcSe2", "space_group": "R-3m", "property": "orbital make-up of the electronic states", "method": {"name": "r²SCAN+rVV10, with Löwdin's projections of the states", "program": "our DFT code", "known_error": "In our tests on 61 crystals, our DFT code and VASP agreed within 0.05 eV on a centre and 1 point on a share nine times in ten, but another choice of orbitals often changes a share by 10 to 60% of itself, and typically moves a centre by 0.1 eV, or by 0.3 for an early metal's d and 0.7 for a metal's p."}, "notes": ["Our DFT code projects the states on free atoms' orbitals, made orthogonal by Löwdin's method, and our own script averages over energy, so counts and shares are approximate.", "A shell's centre is the mean energy of the middle 80% of its filled states, over all its element's atoms, and its marks are the means around their 10% and 90% points. Its count includes its share of the bonds, so a formally empty shell has one too.", "Energies are from the valence-band top, and states are counted down to −12 eV, or −17 for Ac 6d and Se 4p. A shell may have gaps between its marks, so its centre is a mean and needn't be a level. Weight in a distant band can pull a mark far out, and the centre too.", "The shares of the highest filled and the lowest empty state are means over any states that are degenerate with them. Those within 0.3 eV can differ, since a flatter band nearby can outweigh that state.", "The rest of the states lies in shells that aren't named, such as most elements' outer s, or in no orbital, as between the atoms. Most metals' empty p shells aren't projected on, so their neighbours' counts and shares take in part of that weight.", "The d shell of Ac is wide enough to take in part of the neighbours' states, so its weight in the filled states can be too high.", "The f shell of Ac is empty in the free atom, so its count is mixed in from other states, and its weight in the filled states depends much on the projection.", "These states are calculated without spin–orbit coupling, which would split Se 4p.", "The remaining notes are on the crystal's structure and ground state.", "Nearly all the compounds of Fr from which the hull is built are copies of like elements' compounds, so a missing competing phase is likelier than usual.", "The gap in r²SCAN+rVV10 is typically 20 to 30% too narrow, by our tests.", "With spin–orbit coupling a gap in r²SCAN+rVV10 is usually too narrow, so it needn't be nearer the real one than the gap without."], "structure": {"cell": {"a": 4.605, "c": 25.56}, "sites": [["Fr", "3a", 0, 0, 0], ["Ac", "3b", 0, 0, 0.5], ["Se", "6c", 0, 0, 0.2314]], "relaxed_in": "r²SCAN+rVV10", "starting_structure": "a guess, made by putting other elements into another crystal's structure, with its cell estimated from like compounds, by learned potentials and a fit to DFT's volumes"}, "values": {"filled_shells": {"Ac 6d": {"electrons_per_atom": 1.7, "centre_eV": null, "lower_mark_eV": null, "upper_mark_eV": -0.6}, "Ac 5f": {"electrons_per_atom": 0.4, "centre_eV": -1.73, "lower_mark_eV": -10.3, "upper_mark_eV": -0.1}, "Se 4p": {"electrons_per_atom": 4.8, "centre_eV": -0.82, "lower_mark_eV": -1.9, "upper_mark_eV": -0.2}}, "shares_within_0.3_eV_of_the_valence_band_top_percent": {"Se 4p": 88, "Ac 5f": 6, "Ac 6d": 2, "the rest": 5}, "shares_within_0.3_eV_of_the_conduction_band_bottom_percent": {"Ac 6d": 65, "Se 4p": 6, "Ac 5f": 2, "the rest": 28}, "shares_of_the_highest_filled_state_percent": {"Se 4p": 90, "Ac 5f": 5, "the rest": 4}, "shares_of_the_lowest_empty_state_percent": {"Ac 6d": 66, "Se 4p": 5, "the rest": 29}}, "ground_state": {"method": "r²SCAN+rVV10", "program": "our DFT code", "energy_above_hull_meV_per_atom": 0, "magnetic_order": "none"}, "notes_on_the_results": {"notes": ["Part of Ac 6d lies far down, among the s bands, which pull its lower mark down to −10.9 eV, and can pull its centre too, which comes out at −2.45 eV, so neither is given as a value."]}, "run_times": {"this_property": ["Our DFT code, r²SCAN+rVV10 single point with density of states (4 atoms, 7×7×7 k-mesh, 14×14×14 k-mesh for the density of states): 14 s on 16 vCPUs (Intel Xeon)."]}}